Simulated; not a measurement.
{"series": "Thermal ALD from Mo(PhEt)2 and H2", "what_changes": "the film or its face", "about": "These values are gathered from the members' own records, and the series may have further members that aren't given here. A pair of members is compared in the methods that have both. The methods disagree on it if two put it in opposite orders, each by more than any stated margin, and it's otherwise too close to tell if one is within that margin. Signs are counted likewise. A percentage is null where the mean size is within the margin. Agreement between methods doesn't show that they're right.", "quantities": [{"quantity": "the lowest temperature at which the precursor by itself goes on depositing its metal, or a carbide, nitride, oxide or phosphide of it, in K", "methods_and_checks": ["Our own mean-field simulations of thermal ALD on one face of the film, every 25 °C from 50 to 650 °C, with rate constants from plane-wave DFT: rev-vdW-DF2's structures and vibrations, and each functional's single points. Doses are 10 Pa of the precursor for 2 s and 100 Pa of each co-reactant for 10 s. optB88-vdW is close kin to rev-vdW-DF2, and RPBE has no dispersion, which can give a molecule a false barrier to landing. The model has only the film's own surface and buries free carbon only where a quantity says so, so it can miss the decomposition that ends a real window. It assumes that by-products never return, so that an uphill cycle can run, that a dose of Si or B limits itself, and that just one layer of a compound film can react in a cycle, and mixes freely. It also assumes that H and a co-reactant's own species don't crowd the precursor's, though in DFT's layers they do. Many windows rest on that, so a note gives rev-vdW-DF2's value with shared crowding where it differs. Each cycle has its own list of steps, whose choice can change a carbon-bearing precursor's growth hundreds of times, and decide whether there is any. A full layer can jam, since a step's products need their whole size in it, which can give a false lack of growth. Growth can be very sensitive to those sizes: making one residue 7% smaller cut one cycle's a hundredfold, and giving fragments that differ only in H their own sizes, in place of one, moved some onsets by over 200 K, in several functionals alike. Growth counts as the film's where it's near its composition, the precursor doesn't go on depositing with its residues, and no one foreign solid stays favoured, with over one atom a nm² of its foreign elements on the face, through all the doses (in unlimited growth, the precursor's) of the last cycle, or of most of the last ones where they swing. One usually is after some dose, so a real film may be impure. Growth doesn't count as self-limited where a longer dose of the precursor, or of a co-reactant with Al or Zn, was found to raise the deposit steeply, to several layers. All four functionals put every checked deposition from a halide, a carbonyl or RuO4 too far uphill, by about half of its enthalpy's mean size, so a lack of growth, or etching, may be false even where they agree. This model missed our pass mark against published processes (70% of each outcome right, and temperatures within 50 K, better than guessing their median and 75% in order). So did an earlier version, whose cases guided its changes. It ran at its own doses, on flat faces, and is fitted to no case, but wasn't built blind to any. Growth counted, self-limited or not, at any temperature that the paper tried, unless one foreign solid stayed favoured. The figures are rev-vdW-DF2's. Its new cases are too few for a pass. Of 6 processes that grew the metal, it grew it in 3, but all of those are just old cases with one more dose. In 6 that grew an oxide or a nitride, it grew no metal, but nothing else either. For 7 precursors, its temperatures of decomposition were a mean 219 K from the published ones (42% of the absolute temperature; +162 K with its sign), or 120 K (23%; +40 K) if their carbon can become graphite, against 85 K for guessing their median. Many of the published ones are only upper bounds, and one is disputed. On the old cases, which are no test of the changes, it grew the metal in 19 of the 24 that did (RPBE in 4, and rev-vdW-DF2 in 2 if every adsorbate crowds every other), and wrongly in 3 of the 11 that didn't. It was off by 78 K (16%; +58 K) in 18 lowest reported temperatures of growth, against 47 K for guessing, and by 267 K (50%; +255 K) in 8 of decomposition, or 126 K (24%; +37 K) with graphite, against 86 K. Temperatures outside 50 to 650 °C count as those ends, and without graphite 9 of the 15 precursors didn't decompose below 650 °C. Most of the processes that grew the metal burn the ligands of Ru, Rh or Ir, and none confirms the model's growth from a chloride, or of a silicide or an aluminide. The model also missed our pass mark on published processes for Co, Cu, Ni, Pt, W and four nitrides, with no silicide or aluminide among them. They were listed beforehand, but the model was then changed after runs on closely related cycles, and a few weren't calculated. In rev-vdW-DF2 it grew the metal in 13 of 15 that did (7 if every adsorbate crowds every other, and 4 in RPBE), though two of those were only a Cu precursor's own decomposition. The count stayed at 13 until more of nitrogen's steps were added, which made it 14, but that came after these results had been seen, so the gain is no test. It grew the metal in just 2 of 12 more that had been set aside as poorer tests. It grew a conducting nitride in 2 of 10 that did, and only from 450 °C. Of 28 that gave an oxide, another nitride or nothing, it wrongly grew the conductor in 11 (4 with that crowding), and nothing in 14. With O₂ or O₃ as the only co-reactant, all 12 processes of Co, Cu, Ni and W really gave oxides, but it gave the metal in 7. It was off by a mean 122 K (23% of the absolute temperature; +89 K with its sign) in 11 lowest reported temperatures of growth, most of all on the nitrides, against 79 K for guessing their median. In 11 temperatures of decomposition, many only bounds and none on Cu or Ni, it was off by 264 K (51%; +264 K), or 135 K (26%; +84 K) with graphite, against 66 K. Those figures count as 650 °C the 2 that didn't grow below that, and the 7 that didn't decompose (1 with graphite)."], "members": [{"member": "Mo(110)", "note": "No temperature can be given in r²SCAN+rVV10 and RPBE. With shared crowding, 873 K. The precursor's carbon has no sink in the model's main runs, so any that stays shuts the face, and limits the growth by assumption. A lack of deposition by the precursor alone, or a window's upper end, is therefore no sign that it's stable. In the other limit, if its carbon can also become graphite with no barrier, which may be too easy, the precursor alone first goes on depositing at 200 °C in rev-vdW-DF2. Only bare C atoms and chains become graphite, so any other fragments can jam the face, and delay that by over 100 K.", "rev-vdW-DF2": 923.0, "optB88-vdW": 898.0}, {"member": "Mo(111)", "note": "No temperature can be given in RPBE. Perhaps lower in rev-vdW-DF2 and r²SCAN+rVV10. As the precursor lands, a ligand already lets go of much of its hold on the metal, so its binding includes that, and its first barriers aren't those of the whole molecule. Whether a search finds such a form is partly chance, and can make similar precursors' binding differ by over 2 eV. The precursor's carbon has no sink in the model's main runs, so any that stays shuts the face, and limits the growth by assumption. A lack of deposition by the precursor alone, or a window's upper end, is therefore no sign that it's stable. In the other limit, if its carbon can also become graphite with no barrier, which may be too easy, the precursor alone first goes on depositing at 50 °C in rev-vdW-DF2. Only bare C atoms and chains become graphite, so any other fragments can jam the face, and delay that by over 100 K."}, {"member": "Mo(321)", "note": "No temperature can be given in rev-vdW-DF2 and r²SCAN+rVV10. Perhaps lower in RPBE. In the model all sites are alike, and each fragment and top has the best place that was found, so on this face every site can act as the step's edge, and the terraces have no paths of their own. As the precursor lands, a ligand already lets go of much of its hold on the metal, so its binding includes that, and its first barriers aren't those of the whole molecule. Whether a search finds such a form is partly chance, and can make similar precursors' binding differ by over 2 eV. The precursor's carbon has no sink in the model's main runs, so any that stays shuts the face, and limits the growth by assumption. A lack of deposition by the precursor alone, or a window's upper end, is therefore no sign that it's stable. Only bare C atoms and chains become graphite, so any other fragments can jam the face, and delay that by over 100 K. Near or below the simulated amounts of C*, DFT's layers rebuild the face or react, so their saturation is unsure, and a real face may go on reacting."}]}, {"quantity": "the lowest temperature at which one dose of the precursor by itself leaves a C atom a nm² in broken ligands, in K", "methods_and_checks": ["Our own mean-field simulations of thermal ALD on one face of the film, every 25 °C from 50 to 650 °C, with rate constants from plane-wave DFT: rev-vdW-DF2's structures and vibrations, and each functional's single points. Doses are 10 Pa of the precursor for 2 s and 100 Pa of each co-reactant for 10 s. optB88-vdW is close kin to rev-vdW-DF2, and RPBE has no dispersion, which can give a molecule a false barrier to landing. The model has only the film's own surface and buries free carbon only where a quantity says so, so it can miss the decomposition that ends a real window. It assumes that by-products never return, so that an uphill cycle can run, that a dose of Si or B limits itself, and that just one layer of a compound film can react in a cycle, and mixes freely. It also assumes that H and a co-reactant's own species don't crowd the precursor's, though in DFT's layers they do. Many windows rest on that, so a note gives rev-vdW-DF2's value with shared crowding where it differs. Each cycle has its own list of steps, whose choice can change a carbon-bearing precursor's growth hundreds of times, and decide whether there is any. A full layer can jam, since a step's products need their whole size in it, which can give a false lack of growth. Growth can be very sensitive to those sizes: making one residue 7% smaller cut one cycle's a hundredfold, and giving fragments that differ only in H their own sizes, in place of one, moved some onsets by over 200 K, in several functionals alike. Growth counts as the film's where it's near its composition, the precursor doesn't go on depositing with its residues, and no one foreign solid stays favoured, with over one atom a nm² of its foreign elements on the face, through all the doses (in unlimited growth, the precursor's) of the last cycle, or of most of the last ones where they swing. One usually is after some dose, so a real film may be impure. Growth doesn't count as self-limited where a longer dose of the precursor, or of a co-reactant with Al or Zn, was found to raise the deposit steeply, to several layers. All four functionals put every checked deposition from a halide, a carbonyl or RuO4 too far uphill, by about half of its enthalpy's mean size, so a lack of growth, or etching, may be false even where they agree. This model missed our pass mark against published processes (70% of each outcome right, and temperatures within 50 K, better than guessing their median and 75% in order). So did an earlier version, whose cases guided its changes. It ran at its own doses, on flat faces, and is fitted to no case, but wasn't built blind to any. Growth counted, self-limited or not, at any temperature that the paper tried, unless one foreign solid stayed favoured. The figures are rev-vdW-DF2's. Its new cases are too few for a pass. Of 6 processes that grew the metal, it grew it in 3, but all of those are just old cases with one more dose. In 6 that grew an oxide or a nitride, it grew no metal, but nothing else either. For 7 precursors, its temperatures of decomposition were a mean 219 K from the published ones (42% of the absolute temperature; +162 K with its sign), or 120 K (23%; +40 K) if their carbon can become graphite, against 85 K for guessing their median. Many of the published ones are only upper bounds, and one is disputed. On the old cases, which are no test of the changes, it grew the metal in 19 of the 24 that did (RPBE in 4, and rev-vdW-DF2 in 2 if every adsorbate crowds every other), and wrongly in 3 of the 11 that didn't. It was off by 78 K (16%; +58 K) in 18 lowest reported temperatures of growth, against 47 K for guessing, and by 267 K (50%; +255 K) in 8 of decomposition, or 126 K (24%; +37 K) with graphite, against 86 K. Temperatures outside 50 to 650 °C count as those ends, and without graphite 9 of the 15 precursors didn't decompose below 650 °C. Most of the processes that grew the metal burn the ligands of Ru, Rh or Ir, and none confirms the model's growth from a chloride, or of a silicide or an aluminide. The model also missed our pass mark on published processes for Co, Cu, Ni, Pt, W and four nitrides, with no silicide or aluminide among them. They were listed beforehand, but the model was then changed after runs on closely related cycles, and a few weren't calculated. In rev-vdW-DF2 it grew the metal in 13 of 15 that did (7 if every adsorbate crowds every other, and 4 in RPBE), though two of those were only a Cu precursor's own decomposition. The count stayed at 13 until more of nitrogen's steps were added, which made it 14, but that came after these results had been seen, so the gain is no test. It grew the metal in just 2 of 12 more that had been set aside as poorer tests. It grew a conducting nitride in 2 of 10 that did, and only from 450 °C. Of 28 that gave an oxide, another nitride or nothing, it wrongly grew the conductor in 11 (4 with that crowding), and nothing in 14. With O₂ or O₃ as the only co-reactant, all 12 processes of Co, Cu, Ni and W really gave oxides, but it gave the metal in 7. It was off by a mean 122 K (23% of the absolute temperature; +89 K with its sign) in 11 lowest reported temperatures of growth, most of all on the nitrides, against 79 K for guessing their median. In 11 temperatures of decomposition, many only bounds and none on Cu or Ni, it was off by 264 K (51%; +264 K), or 135 K (26%; +84 K) with graphite, against 66 K. Those figures count as 650 °C the 2 that didn't grow below that, and the 7 that didn't decompose (1 with graphite)."], "members": [{"member": "Mo(110)", "note": "None up to 923 K in RPBE. Perhaps lower in rev-vdW-DF2, r²SCAN+rVV10 and optB88-vdW. The precursor's carbon has no sink in the model's main runs, so any that stays shuts the face, and limits the growth by assumption. A lack of deposition by the precursor alone, or a window's upper end, is therefore no sign that it's stable. In the other limit, if its carbon can also become graphite with no barrier, which may be too easy, the precursor alone first goes on depositing at 200 °C in rev-vdW-DF2. Only bare C atoms and chains become graphite, so any other fragments can jam the face, and delay that by over 100 K."}, {"member": "Mo(111)", "note": "None up to 923 K in RPBE. Perhaps lower in rev-vdW-DF2, r²SCAN+rVV10 and optB88-vdW. As the precursor lands, a ligand already lets go of much of its hold on the metal, so its binding includes that, and its first barriers aren't those of the whole molecule. Whether a search finds such a form is partly chance, and can make similar precursors' binding differ by over 2 eV. The precursor's carbon has no sink in the model's main runs, so any that stays shuts the face, and limits the growth by assumption. A lack of deposition by the precursor alone, or a window's upper end, is therefore no sign that it's stable. In the other limit, if its carbon can also become graphite with no barrier, which may be too easy, the precursor alone first goes on depositing at 50 °C in rev-vdW-DF2. Only bare C atoms and chains become graphite, so any other fragments can jam the face, and delay that by over 100 K."}, {"member": "Mo(321)", "note": "Perhaps lower in RPBE. In the model all sites are alike, and each fragment and top has the best place that was found, so on this face every site can act as the step's edge, and the terraces have no paths of their own. As the precursor lands, a ligand already lets go of much of its hold on the metal, so its binding includes that, and its first barriers aren't those of the whole molecule. Whether a search finds such a form is partly chance, and can make similar precursors' binding differ by over 2 eV. The precursor's carbon has no sink in the model's main runs, so any that stays shuts the face, and limits the growth by assumption. A lack of deposition by the precursor alone, or a window's upper end, is therefore no sign that it's stable. Only bare C atoms and chains become graphite, so any other fragments can jam the face, and delay that by over 100 K. Near or below the simulated amounts of C*, DFT's layers rebuild the face or react, so their saturation is unsure, and a real face may go on reacting."}]}, {"quantity": "the lowest temperature at which the precursor by itself goes on depositing if its carbon can also become graphite with no barrier, in K", "methods_and_checks": ["Our own mean-field simulations of thermal ALD on one face of the film, every 25 °C from 50 to 650 °C, with rate constants from plane-wave DFT: rev-vdW-DF2's structures and vibrations, and each functional's single points. Doses are 10 Pa of the precursor for 2 s and 100 Pa of each co-reactant for 10 s. optB88-vdW is close kin to rev-vdW-DF2, and RPBE has no dispersion, which can give a molecule a false barrier to landing. The model has only the film's own surface and buries free carbon only where a quantity says so, so it can miss the decomposition that ends a real window. It assumes that by-products never return, so that an uphill cycle can run, that a dose of Si or B limits itself, and that just one layer of a compound film can react in a cycle, and mixes freely. It also assumes that H and a co-reactant's own species don't crowd the precursor's, though in DFT's layers they do. Many windows rest on that, so a note gives rev-vdW-DF2's value with shared crowding where it differs. Each cycle has its own list of steps, whose choice can change a carbon-bearing precursor's growth hundreds of times, and decide whether there is any. A full layer can jam, since a step's products need their whole size in it, which can give a false lack of growth. Growth can be very sensitive to those sizes: making one residue 7% smaller cut one cycle's a hundredfold, and giving fragments that differ only in H their own sizes, in place of one, moved some onsets by over 200 K, in several functionals alike. Growth counts as the film's where it's near its composition, the precursor doesn't go on depositing with its residues, and no one foreign solid stays favoured, with over one atom a nm² of its foreign elements on the face, through all the doses (in unlimited growth, the precursor's) of the last cycle, or of most of the last ones where they swing. One usually is after some dose, so a real film may be impure. Growth doesn't count as self-limited where a longer dose of the precursor, or of a co-reactant with Al or Zn, was found to raise the deposit steeply, to several layers. All four functionals put every checked deposition from a halide, a carbonyl or RuO4 too far uphill, by about half of its enthalpy's mean size, so a lack of growth, or etching, may be false even where they agree. This model missed our pass mark against published processes (70% of each outcome right, and temperatures within 50 K, better than guessing their median and 75% in order). So did an earlier version, whose cases guided its changes. It ran at its own doses, on flat faces, and is fitted to no case, but wasn't built blind to any. Growth counted, self-limited or not, at any temperature that the paper tried, unless one foreign solid stayed favoured. The figures are rev-vdW-DF2's. Its new cases are too few for a pass. Of 6 processes that grew the metal, it grew it in 3, but all of those are just old cases with one more dose. In 6 that grew an oxide or a nitride, it grew no metal, but nothing else either. For 7 precursors, its temperatures of decomposition were a mean 219 K from the published ones (42% of the absolute temperature; +162 K with its sign), or 120 K (23%; +40 K) if their carbon can become graphite, against 85 K for guessing their median. Many of the published ones are only upper bounds, and one is disputed. On the old cases, which are no test of the changes, it grew the metal in 19 of the 24 that did (RPBE in 4, and rev-vdW-DF2 in 2 if every adsorbate crowds every other), and wrongly in 3 of the 11 that didn't. It was off by 78 K (16%; +58 K) in 18 lowest reported temperatures of growth, against 47 K for guessing, and by 267 K (50%; +255 K) in 8 of decomposition, or 126 K (24%; +37 K) with graphite, against 86 K. Temperatures outside 50 to 650 °C count as those ends, and without graphite 9 of the 15 precursors didn't decompose below 650 °C. Most of the processes that grew the metal burn the ligands of Ru, Rh or Ir, and none confirms the model's growth from a chloride, or of a silicide or an aluminide. The model also missed our pass mark on published processes for Co, Cu, Ni, Pt, W and four nitrides, with no silicide or aluminide among them. They were listed beforehand, but the model was then changed after runs on closely related cycles, and a few weren't calculated. In rev-vdW-DF2 it grew the metal in 13 of 15 that did (7 if every adsorbate crowds every other, and 4 in RPBE), though two of those were only a Cu precursor's own decomposition. The count stayed at 13 until more of nitrogen's steps were added, which made it 14, but that came after these results had been seen, so the gain is no test. It grew the metal in just 2 of 12 more that had been set aside as poorer tests. It grew a conducting nitride in 2 of 10 that did, and only from 450 °C. Of 28 that gave an oxide, another nitride or nothing, it wrongly grew the conductor in 11 (4 with that crowding), and nothing in 14. With O₂ or O₃ as the only co-reactant, all 12 processes of Co, Cu, Ni and W really gave oxides, but it gave the metal in 7. It was off by a mean 122 K (23% of the absolute temperature; +89 K with its sign) in 11 lowest reported temperatures of growth, most of all on the nitrides, against 79 K for guessing their median. In 11 temperatures of decomposition, many only bounds and none on Cu or Ni, it was off by 264 K (51%; +264 K), or 135 K (26%; +84 K) with graphite, against 66 K. Those figures count as 650 °C the 2 that didn't grow below that, and the 7 that didn't decompose (1 with graphite)."], "members": [{"member": "Mo(110)", "note": "No temperature can be given in RPBE. The precursor's carbon has no sink in the model's main runs, so any that stays shuts the face, and limits the growth by assumption. A lack of deposition by the precursor alone, or a window's upper end, is therefore no sign that it's stable. In the other limit, if its carbon can also become graphite with no barrier, which may be too easy, the precursor alone first goes on depositing at 200 °C in rev-vdW-DF2. Only bare C atoms and chains become graphite, so any other fragments can jam the face, and delay that by over 100 K.", "r²SCAN+rVV10": 523.0}, {"member": "Mo(111)", "note": "No temperature can be given in RPBE. Perhaps lower in rev-vdW-DF2 and r²SCAN+rVV10. As the precursor lands, a ligand already lets go of much of its hold on the metal, so its binding includes that, and its first barriers aren't those of the whole molecule. Whether a search finds such a form is partly chance, and can make similar precursors' binding differ by over 2 eV. The precursor's carbon has no sink in the model's main runs, so any that stays shuts the face, and limits the growth by assumption. A lack of deposition by the precursor alone, or a window's upper end, is therefore no sign that it's stable. In the other limit, if its carbon can also become graphite with no barrier, which may be too easy, the precursor alone first goes on depositing at 50 °C in rev-vdW-DF2. Only bare C atoms and chains become graphite, so any other fragments can jam the face, and delay that by over 100 K."}, {"member": "Mo(321)", "note": "Perhaps lower in RPBE. In the model all sites are alike, and each fragment and top has the best place that was found, so on this face every site can act as the step's edge, and the terraces have no paths of their own. As the precursor lands, a ligand already lets go of much of its hold on the metal, so its binding includes that, and its first barriers aren't those of the whole molecule. Whether a search finds such a form is partly chance, and can make similar precursors' binding differ by over 2 eV. The precursor's carbon has no sink in the model's main runs, so any that stays shuts the face, and limits the growth by assumption. A lack of deposition by the precursor alone, or a window's upper end, is therefore no sign that it's stable. Only bare C atoms and chains become graphite, so any other fragments can jam the face, and delay that by over 100 K. Near or below the simulated amounts of C*, DFT's layers rebuild the face or react, so their saturation is unsure, and a real face may go on reacting."}]}, {"quantity": "the width of the film's window of self-limited growth up to 400 °C, in K (25 for each temperature in it)", "methods_and_checks": ["Our own mean-field simulations of thermal ALD on one face of the film, every 25 °C from 50 to 650 °C, with rate constants from plane-wave DFT: rev-vdW-DF2's structures and vibrations, and each functional's single points. Doses are 10 Pa of the precursor for 2 s and 100 Pa of each co-reactant for 10 s. optB88-vdW is close kin to rev-vdW-DF2, and RPBE has no dispersion, which can give a molecule a false barrier to landing. The model has only the film's own surface and buries free carbon only where a quantity says so, so it can miss the decomposition that ends a real window. It assumes that by-products never return, so that an uphill cycle can run, that a dose of Si or B limits itself, and that just one layer of a compound film can react in a cycle, and mixes freely. It also assumes that H and a co-reactant's own species don't crowd the precursor's, though in DFT's layers they do. Many windows rest on that, so a note gives rev-vdW-DF2's value with shared crowding where it differs. Each cycle has its own list of steps, whose choice can change a carbon-bearing precursor's growth hundreds of times, and decide whether there is any. A full layer can jam, since a step's products need their whole size in it, which can give a false lack of growth. Growth can be very sensitive to those sizes: making one residue 7% smaller cut one cycle's a hundredfold, and giving fragments that differ only in H their own sizes, in place of one, moved some onsets by over 200 K, in several functionals alike. Growth counts as the film's where it's near its composition, the precursor doesn't go on depositing with its residues, and no one foreign solid stays favoured, with over one atom a nm² of its foreign elements on the face, through all the doses (in unlimited growth, the precursor's) of the last cycle, or of most of the last ones where they swing. One usually is after some dose, so a real film may be impure. Growth doesn't count as self-limited where a longer dose of the precursor, or of a co-reactant with Al or Zn, was found to raise the deposit steeply, to several layers. All four functionals put every checked deposition from a halide, a carbonyl or RuO4 too far uphill, by about half of its enthalpy's mean size, so a lack of growth, or etching, may be false even where they agree. This model missed our pass mark against published processes (70% of each outcome right, and temperatures within 50 K, better than guessing their median and 75% in order). So did an earlier version, whose cases guided its changes. It ran at its own doses, on flat faces, and is fitted to no case, but wasn't built blind to any. Growth counted, self-limited or not, at any temperature that the paper tried, unless one foreign solid stayed favoured. The figures are rev-vdW-DF2's. Its new cases are too few for a pass. Of 6 processes that grew the metal, it grew it in 3, but all of those are just old cases with one more dose. In 6 that grew an oxide or a nitride, it grew no metal, but nothing else either. For 7 precursors, its temperatures of decomposition were a mean 219 K from the published ones (42% of the absolute temperature; +162 K with its sign), or 120 K (23%; +40 K) if their carbon can become graphite, against 85 K for guessing their median. Many of the published ones are only upper bounds, and one is disputed. On the old cases, which are no test of the changes, it grew the metal in 19 of the 24 that did (RPBE in 4, and rev-vdW-DF2 in 2 if every adsorbate crowds every other), and wrongly in 3 of the 11 that didn't. It was off by 78 K (16%; +58 K) in 18 lowest reported temperatures of growth, against 47 K for guessing, and by 267 K (50%; +255 K) in 8 of decomposition, or 126 K (24%; +37 K) with graphite, against 86 K. Temperatures outside 50 to 650 °C count as those ends, and without graphite 9 of the 15 precursors didn't decompose below 650 °C. Most of the processes that grew the metal burn the ligands of Ru, Rh or Ir, and none confirms the model's growth from a chloride, or of a silicide or an aluminide. The model also missed our pass mark on published processes for Co, Cu, Ni, Pt, W and four nitrides, with no silicide or aluminide among them. They were listed beforehand, but the model was then changed after runs on closely related cycles, and a few weren't calculated. In rev-vdW-DF2 it grew the metal in 13 of 15 that did (7 if every adsorbate crowds every other, and 4 in RPBE), though two of those were only a Cu precursor's own decomposition. The count stayed at 13 until more of nitrogen's steps were added, which made it 14, but that came after these results had been seen, so the gain is no test. It grew the metal in just 2 of 12 more that had been set aside as poorer tests. It grew a conducting nitride in 2 of 10 that did, and only from 450 °C. Of 28 that gave an oxide, another nitride or nothing, it wrongly grew the conductor in 11 (4 with that crowding), and nothing in 14. With O₂ or O₃ as the only co-reactant, all 12 processes of Co, Cu, Ni and W really gave oxides, but it gave the metal in 7. It was off by a mean 122 K (23% of the absolute temperature; +89 K with its sign) in 11 lowest reported temperatures of growth, most of all on the nitrides, against 79 K for guessing their median. In 11 temperatures of decomposition, many only bounds and none on Cu or Ni, it was off by 264 K (51%; +264 K), or 135 K (26%; +84 K) with graphite, against 66 K. Those figures count as 650 °C the 2 that didn't grow below that, and the 7 that didn't decompose (1 with graphite)."], "members": [{"member": "Mo(110)", "note": "The precursor's carbon has no sink in the model's main runs, so any that stays shuts the face, and limits the growth by assumption. A lack of deposition by the precursor alone, or a window's upper end, is therefore no sign that it's stable. In the other limit, if its carbon can also become graphite with no barrier, which may be too easy, the precursor alone first goes on depositing at 200 °C in rev-vdW-DF2. Only bare C atoms and chains become graphite, so any other fragments can jam the face, and delay that by over 100 K.", "rev-vdW-DF2": 0.0, "r²SCAN+rVV10": 0.0, "optB88-vdW": 0.0, "RPBE": 0.0}, {"member": "Mo(111)", "note": "As the precursor lands, a ligand already lets go of much of its hold on the metal, so its binding includes that, and its first barriers aren't those of the whole molecule. Whether a search finds such a form is partly chance, and can make similar precursors' binding differ by over 2 eV. The precursor's carbon has no sink in the model's main runs, so any that stays shuts the face, and limits the growth by assumption. A lack of deposition by the precursor alone, or a window's upper end, is therefore no sign that it's stable. In the other limit, if its carbon can also become graphite with no barrier, which may be too easy, the precursor alone first goes on depositing at 50 °C in rev-vdW-DF2. Only bare C atoms and chains become graphite, so any other fragments can jam the face, and delay that by over 100 K. Growth counts as self-limited at 425 to 525 °C in rev-vdW-DF2; 100 to 200 and 450 to 500 °C in r²SCAN+rVV10; 425 to 450 °C in optB88-vdW, though it's unlimited at a lower temperature. Only thresholds tell the two apart, so it may still rise in step with the dose. ", "rev-vdW-DF2": 0.0, "r²SCAN+rVV10": 0.0, "optB88-vdW": 0.0, "RPBE": 0.0}, {"member": "Mo(321)", "note": "In the model all sites are alike, and each fragment and top has the best place that was found, so on this face every site can act as the step's edge, and the terraces have no paths of their own. As the precursor lands, a ligand already lets go of much of its hold on the metal, so its binding includes that, and its first barriers aren't those of the whole molecule. Whether a search finds such a form is partly chance, and can make similar precursors' binding differ by over 2 eV. The precursor's carbon has no sink in the model's main runs, so any that stays shuts the face, and limits the growth by assumption. A lack of deposition by the precursor alone, or a window's upper end, is therefore no sign that it's stable. Only bare C atoms and chains become graphite, so any other fragments can jam the face, and delay that by over 100 K. Growth counts as self-limited at 525 °C in RPBE, though it's unlimited at a lower temperature. Only thresholds tell the two apart, so it may still rise in step with the dose. Near or below the simulated amounts of C*, DFT's layers rebuild the face or react, so their saturation is unsure, and a real face may go on reacting.", "rev-vdW-DF2": 0.0, "r²SCAN+rVV10": 0.0, "optB88-vdW": 0.0, "RPBE": 0.0}], "agreement": {"margin": 25.0, "all methods but RPBE": {"on_each_member's_sign": {"agree": 0, "disagree": 0, "too_close_to_tell": 3}, "on_each_pair's_order": {"agree": 0, "disagree": 0, "too_close_to_tell": 3}}, "all methods": {"on_each_member's_sign": {"agree": 0, "disagree": 0, "too_close_to_tell": 3}, "on_each_pair's_order": {"agree": 0, "disagree": 0, "too_close_to_tell": 3}}, "r²SCAN+rVV10 against rev-vdW-DF2": {"on_each_member's_sign": {"agree": 0, "disagree": 0, "too_close_to_tell": 3}, "on_each_pair's_order": {"agree": 0, "disagree": 0, "too_close_to_tell": 3}, "mean_difference": 0.0, "mean_absolute_difference_as_percent_of_the_mean_size": null, "mean_absolute_difference_in_changes_between_members_as_percent_of_their_mean_size": null}, "optB88-vdW against rev-vdW-DF2": {"on_each_member's_sign": {"agree": 0, "disagree": 0, "too_close_to_tell": 3}, "on_each_pair's_order": {"agree": 0, "disagree": 0, "too_close_to_tell": 3}, "mean_difference": 0.0, "mean_absolute_difference_as_percent_of_the_mean_size": null, "mean_absolute_difference_in_changes_between_members_as_percent_of_their_mean_size": null}, "RPBE against rev-vdW-DF2": {"on_each_member's_sign": {"agree": 0, "disagree": 0, "too_close_to_tell": 3}, "on_each_pair's_order": {"agree": 0, "disagree": 0, "too_close_to_tell": 3}, "mean_difference": 0.0, "mean_absolute_difference_as_percent_of_the_mean_size": null, "mean_absolute_difference_in_changes_between_members_as_percent_of_their_mean_size": null}}}]}